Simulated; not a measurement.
{"formula": "SrGa", "space_group": "P-1", "property": "Bader charges", "method": {"name": "r²SCAN, with Bader's analysis of the density", "program": "our DFT code", "known_error": "In our tests on over 100 crystals, our DFT code's and VASP's mean charges of an element differed by 0.01 e in the median, and by about 0.3 e at most, in perchlorates, where our DFT code's match a calculation with all the electrons."}, "notes": ["Sites are numbered by element in the order of the structure's list, and are given only where an element's atoms differ by 0.05 e or more.", "A Bader charge is not an oxidation state: in a salt it's usually smaller, and in an alloy it also counts how the atoms share the space.", "Our own script averages the atoms' charges, and gives any maximum of the density on a bond between two like atoms of a non-metal or metalloid to those atoms.", "Electrons between the atoms, as in an electride, count as an atom's unless the density has a maximum there."], "caution": "The crystal's structure or ground state is in some doubt; see the notes after the results.", "values": {"mean_charges_e": {"Sr": 1.25, "Ga": -1.25}, "charges_of_unlike_sites_e": {"Ga1": -1.35, "Ga2": -1.16}, "mean_basin_volumes_Å3": {"Sr": 22.7, "Ga": 36.1}}, "structure": {"cell": {"a": 6.101, "b": 6.366, "c": 6.683, "alpha": 68.35, "beta": 77.34, "gamma": 83.95}, "sites": [["Sr", "2i", 0.1686, 0.2948, 0.3566], ["Sr", "2i", 0.2757, 0.8481, 0.9307], ["Ga", "2i", 0.2853, 0.3883, 0.807], ["Ga", "2i", 0.3776, 0.7345, 0.4439]], "relaxed_in": "r²SCAN", "starting_structure": "a guess, made by putting other elements into another crystal's structure, and relaxing or resizing it with learned potentials"}, "ground_state": {"method": "r²SCAN", "program": "our DFT code", "energy_above_hull_meV_per_atom": 35, "magnetic_order": "none"}, "notes_on_the_results": {"notes": ["The remaining notes are on the crystal's structure and ground state.", "Another structure of this formula, one built by analogy with a form of SrIn, in space group Cmcm, lies 9 meV per atom below the crystal."]}, "run_times": {"this_property": ["Our DFT code, r²SCAN single point with Bader charges (8 atoms, 392 k-points): 16 s on 16 vCPUs (AMD EPYC)."]}}